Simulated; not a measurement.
{"formula": "Fr5ClF4", "space_group": "C2/m", "property": "relaxed structure and formation energy", "method": {"name": "r²SCAN+rVV10", "program": "dft", "known_error": "On compounds with a large volume per atom in our tests, it missed measured formation enthalpies by 0.06 eV per atom and volumes by 1.7% on average."}, "notes": ["A learned potential took the relaxation's first steps, and DFT finished it. No distortion of lower symmetry was looked for, except any that an order of spins or orbitals brings, so the crystal may be unstable against one.", "The values with spin–orbit coupling rest on a further run, with no atom moved. All the others leave it out.", "The hull is built from a list of measured and predicted phases of these elements, in the same method. Most of those were relaxed by a learned potential and then loosely by DFT, which in a few left the potential's cell as it was.", "A label such as Fr1 counts that element's sites, in the structure's order.", "The formation energy is relative to bcc Fr (a calculated form, as the solid has never been made), Cl₂ molecules and F₂ molecules.", "Our list of phases has no other structure of this formula, so none was compared.", "Nearly all the compounds of Fr from which the hull is built are copies of like elements' compounds, so a missing competing phase is likelier than usual.", "Francium has no stable isotope, so this crystal is radioactive.", "The gap of a halide in r²SCAN+rVV10 is typically 25 to 35% too narrow, by our tests.", "With spin–orbit coupling a gap in r²SCAN+rVV10 is usually too narrow, so it needn't be nearer the real one than the gap without."], "structure": {"cell": {"a": 14.664, "b": 4.395, "c": 11.061, "beta": 119.6}, "sites": [["Fr", "2a", 0, 0, 0], ["Fr", "4i", 0.2076, 0, 0.8228], ["Fr", "4i", 0.3843, 0, 0.6209], ["Cl", "2c", 0, 0, 0.5], ["F", "4i", 0.205, 0, 0.2847], ["F", "4i", 0.4098, 0, 0.1045]], "relaxed_in": "r²SCAN+rVV10", "before_relaxation": {"source": "a guess, made by putting other elements into another crystal's structure, with its cell estimated from like compounds, by learned potentials and a fit to DFT's volumes", "space_group": "C2/m", "cell": {"a": 14.876, "b": 4.473, "c": 11.234, "beta": 118.97}, "sites": [["Fr", "2a", 0, 0, 0], ["Fr", "4i", 0.2069, 0, 0.8219], ["Fr", "4i", 0.386, 0, 0.623], ["Cl", "2c", 0, 0, 0.5], ["F", "4i", 0.2007, 0, 0.2813], ["F", "4i", 0.4069, 0, 0.1017]]}}, "values": {"formation_energy_eV_per_atom": -2.682, "energy_above_hull_meV_per_atom": 34, "band_gap_eV": 5.02, "gap_is_direct": false, "least_direct_gap_eV": 5.08, "density_g_per_cm3": 6.57, "volume_Å3_per_atom": 31.0, "magnetic_order": "none", "formation_energy_with_spin_orbit_eV_per_atom": -2.686, "band_gap_with_spin_orbit_eV": 4.86, "least_direct_gap_with_spin_orbit_eV": 4.99, "dimensions_of_bonding": 3, "is_polar": false, "nearest_neighbours_Å": {"Fr–F": 3.0, "Fr–Cl": 3.36}, "neighbours": {"Fr1": "6 F (4 at 3.07 and 2 at 3.10 Å) [FrF₆ octahedron]", "Fr2": "5 F (3 at 3.06 and 2 at 3.13 Å) and 1 Cl at 3.36 Å [FrF₅Cl octahedron, angles 85 to 97°]", "Fr3": "4 F (2 at 3.00, 1 at 3.05 and 1 at 3.33 Å) and 2 Cl at 3.43 Å [FrF₄Cl₂ octahedron, uneven bonds, angles 80 to 99°]", "Cl": "6 Fr (2 at 3.36 and 4 at 3.43 Å)", "F1": "6 Fr at 3.00 to 3.33 Å", "F2": "6 Fr at 3.05 to 3.13 Å"}, "lowest_mixture_of_other_formulas": [{"formula": "FrF", "space_group": "Fm-3m", "share_of_atoms": 0.8, "formation_energy_eV_per_atom": -2.829, "structure_is_by_analogy": true}, {"formula": "FrCl", "space_group": "Pm-3m", "share_of_atoms": 0.2, "formation_energy_eV_per_atom": -2.266, "structure_is_by_analogy": true}], "energy_above_that_mixture_meV_per_atom": 34}, "notes_on_the_results": {"notes": ["The relaxed crystal is itself among the listed phases, one built by analogy with a form of Cs₅ClF₄.", "No moments survive from a start with parallel spins.", "The band gap is indirect, from the zone-boundary point k = (0.5, 0.5, 0) to Γ. The least direct gap lies at Γ. Here k is in the reciprocal axes of the conventional cell."]}, "run_times": {"relaxation_and_ground_state": ["The learned potential PET-MAD, first guess at the structure, which DFT may not use (10 atoms): 11 s on 4 vCPUs (AMD EPYC).", "r²SCAN+rVV10 single point, 3 runs (10 atoms): from 45 s (20 k-points) to 1.7 min (30 k-points, spin-polarised) on 4 vCPUs (Intel Xeon), summing to 3.7 min.", "r²SCAN+rVV10 relaxation (10 atoms, 30 k-points, 6 steps): 42 s on 16 vCPUs (AMD EPYC).", "r²SCAN+rVV10 single point with band energies (10 atoms, 36 k-points, bands at 86 k-points): 25 s on 16 vCPUs (Intel Xeon).", "r²SCAN+rVV10 single point with band energies (10 atoms, 36 k-points, bands at 20 k-points): 56 s on 4 vCPUs (Intel Xeon).", "r²SCAN+rVV10+SOC single point with band energies, 2 runs (10 atoms, 20 k-points): 58 s (bands at 11 k-points) and 6.6 min (with a search for the band edges over many further k-points) on 16 vCPUs (Intel Xeon).", "Together these used 2.6 vCPU-hours."]}}